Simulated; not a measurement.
{"material": "R3m CsGeI₃(11-20) on P2₁/c As₂Se₃(010)", "family": "junctions of semiconductors and insulators", "design": {"substrate": "As2Se3", "film": "CsGeI3", "fit": 1}, "method": "One abrupt interface between two stoichiometric slabs in vacuum, at 0 K, with the film strained to the substrate. Indices are on the axes of each space group's standard setting. Each crystal was relaxed beforehand in r²SCAN+rVV10 in VASP. The learned potential PET-MAD ranked its faces and endings, and with D3 chose the arrangement, and but for magnetic metals and some other magnets set the film's thinning and inner displacements and each slab's far face, which DFT holds as they are. r²SCAN+rVV10 in our DFT code (PAW, 480 eV, dipole correction) relaxed up to 6 Å on each side of the interface, and the same atoms of each slab alone, for up to three pairs of endings. The values are those of the pair with the highest work of separation less the cost of its two cuts, which is the potential's less what the bare slabs gain in DFT. Band edges are those of the unstrained bulk crystals in HSE06, plus any spin–orbit shift from r²SCAN in VASP, lined up by the atoms' potentials in each slab's middle, and followed to the interface along any field there.", "check_against_measurements": {"summary": "The valence offsets were compared with published measurements on 103 pairs, whatever face was measured, and the conduction offsets on 40, many of them derived from measured gaps. They were 0.91 and 0.93 eV off (root mean square). Half of the valence offsets were within 0.38 eV, but 19 missed by over 1 eV, and the worst by 3.9 eV. Sorted afterwards, those with a face that is said to be made neutral by a partly filled plane, or with a warning of a field, did no better than predicting no change, and those with a gap of over 6 eV were about 1.2 eV off. The work and the dipole are unchecked. About a fifth of the library was added after this comparison: most of its magnets, ordered alloys and semimetals, every crystal of over 24 atoms, and those with Pr, Nd or a noble gas.", "properties": {"valence offset": {"bar": "missed, with a mean error in a change of 0.92 eV, against a bar of 0.35 and 1.76 for predicting no change", "least_change_taken_as_resolved": "0.95 eV"}, "conduction offset": {"bar": "missed, with a mean error in a change of 0.70 eV, against a bar of 0.35 and 1.42 for predicting no change", "least_change_taken_as_resolved": "0.95 eV"}}}, "warnings": ["Nothing tests how far the two crystals would react in time, or whether this interface could be grown. Other faces, endings or oxygen contents can give very different values."], "caution": "Some of these results are doubtful; see the notes after them.", "substrate": {"formula": "As2Se3", "space_group": "P2_1/c", "lattice_lengths_A": [4.306, 9.982, 12.828], "face": "(010)", "cells_in_the_ending": 1, "outer_planes_before_relaxing": "Se₂, As₂Se at 1.0 Å, As₂Se at 2.2 Å, Se₂ at 3.0 Å", "on_the_relaxed_bare_face": "each element's outermost atom lies at a depth of 0.0 Å for Se and 0.8 Å for As", "hse06_gap_eV": 1.96, "r2scan_rvv10_gap_without_spin_orbit_coupling_eV": 1.47, "spin_orbit_coupling_included": true, "bare_ionisation_energy_eV": 5.66, "bare_electron_affinity_eV": 3.69}, "film": {"formula": "CsGeI3", "space_group": "R3m", "lattice_lengths_A": [8.339, 8.339, 10.515], "face": "(11-20)", "cells_in_the_ending": 1, "outer_planes_before_relaxing": "I, CsGeI at 2.1 Å (the cut goes through a plane of I₂, and leaves it partly filled, with I)", "on_the_relaxed_bare_face": "each element's outermost atom lies at a depth of 0.0 Å for I, 1.6 Å for Ge and 2.1 Å for Cs", "note": "The lattice lengths are the unstrained crystal's, and the bare levels the strained film's.", "hse06_gap_eV": 1.07, "r2scan_rvv10_gap_without_spin_orbit_coupling_eV": 0.84, "spin_orbit_coupling_included": true, "bare_ionisation_energy_eV": 5.15, "bare_electron_affinity_eV": 4.09}, "fit": "2 cells of CsGeI₃(11-20) on 2 of As₂Se₃(010), with [1-102] along [100], in 104.4 Å² and 160 atoms; the film is strained by +2.5% and +0.6% in the plane and −0.5% along its normal", "values": {"valence_offset_eV": 0.48, "conduction_offset_eV": -0.41, "work_of_separation_J_per_m2": 0.18, "shortest_distance_across_A": 3.54, "interface_dipole_eV": -0.02, "alignment": "straddling (type I), with the lower conduction edge in CsGeI₃ and the higher valence edge in CsGeI₃"}, "standard_errors": {}, "definitions": {"valence_offset_eV": "The film's valence edge less the substrate's.", "conduction_offset_eV": "The film's conduction edge less the substrate's.", "work_of_separation_J_per_m2": "The energy to part the interface into two relaxed slabs, with the film still strained.", "shortest_distance_across_A": "The shortest distance between an atom of the substrate and one of the film.", "interface_dipole_eV": "How far joining raises the film's levels against the substrate's, from where a common vacuum level puts them."}, "search": ["the learned potential PET-MAD, with D3's dispersion, relaxed 32 placings, and has a work of separation of 0.18 J/m² for this one", "As₂Se₃ ends, before relaxing and in one cell of its face, in Se₂, As₂Se at 1.0 Å, As₂Se at 2.2 Å, Se₂ at 3.0 Å", "CsGeI₃ ends, before relaxing and in one cell of its face, in I, CsGeI at 2.1 Å (the cut goes through a plane of I₂, and leaves it partly filled, with I)"], "other_endings": [], "bonding": "shortest distance across 3.54 Å (I–As, the film's atom first); contacts within 1.17 times their covalent radii and 0.7 Å of both atoms' shortest: none", "structure": {"cell_A": [[8.613, 0.0, 0.0], [-0.109, 12.122, 0.0], [0.0, 0.0, 64.0]], "symbols": "Se Se As As Se Se As As Se Se Se Se As As Se Se As As Se Se Se Se As As Se Se As As Se Se Se Se As As Se Se As As Se Se Se Se As As Se Se As As Se Se Se Se As As Se Se As As Se Se Se Se As As Se Se As As Se Se Se Se As As Se Se As As Se Se Se Se As As Se Se As As Se Se Se Se As As Se Se As As Se Se I Cs Ge I I I Cs Ge I I I Cs Ge I I I Cs Ge I I I Cs Ge I I I Cs Ge I I I Cs Ge I I I Cs Ge I I I Cs Ge I I I Cs Ge I I I Cs Ge I I I Cs Ge I I", "substrate_atoms": 100, "positions_from_the_learned_potential_A": [[2.31, 10.37, 7.32], [2.38, 4.96, 7.47], [3.85, 12.05, 8.16], [3.94, 3.3, 8.31], [0.33, 7.64, 8.36], [2.53, 1.57, 9.3], [1.75, 9.35, 9.4], [1.75, 6.02, 9.52], [0.17, 11.0, 10.22], [0.22, 4.33, 10.4], [4.12, 7.92, 12.3], [4.18, 1.18, 12.58], [2.62, 6.2, 13.15], [2.61, 2.86, 13.37], [1.81, 10.65, 13.41], [4.01, 4.59, 14.37], [0.4, 8.92, 14.42], [0.52, 0.13, 14.64], [1.97, 7.25, 15.2], [2.02, 1.86, 15.48], [2.17, 10.26, 17.29], [2.23, 4.88, 17.58], [3.68, 11.99, 18.14], [3.8, 3.2, 18.36], [0.18, 7.53, 18.4], [2.39, 1.47, 19.36], [1.59, 9.26, 19.41], [1.58, 5.93, 19.63], [0.02, 10.94, 20.19], [0.07, 4.2, 20.48], [4.12, 7.92, 22.28], [4.18, 1.18, 22.57], [2.62, 6.2, 23.13], [2.61, 2.86, 23.35], [1.81, 10.65, 23.39], [4.01, 4.59, 24.35], [0.4, 8.92, 24.4], [0.52, 0.13, 24.62], [1.97, 7.25, 25.18], [2.02, 1.86, 25.47], [2.28, 10.4, 27.4], [2.33, 4.96, 27.57], [3.83, 12.09, 28.25], [3.93, 3.31, 28.36], [0.32, 7.65, 28.49], [2.54, 1.59, 29.43], [1.72, 9.37, 29.51], [1.75, 6.01, 29.64], [0.14, 11.04, 30.33], [0.18, 4.34, 30.49], [6.62, 10.37, 7.32], [6.69, 4.96, 7.47], [8.16, 12.05, 8.16], [8.25, 3.3, 8.31], [4.64, 7.64, 8.36], [6.84, 1.57, 9.3], [6.05, 9.35, 9.4], [6.05, 6.02, 9.52], [4.48, 11.0, 10.22], [4.52, 4.33, 10.4], [8.43, 7.92, 12.3], [8.48, 1.18, 12.58], [6.92, 6.2, 13.15], [6.91, 2.86, 13.37], [6.11, 10.65, 13.41], [8.32, 4.59, 14.37], [4.71, 8.92, 14.42], [4.82, 0.13, 14.64], [6.28, 7.25, 15.2], [6.33, 1.86, 15.48], [6.48, 10.26, 17.29], [6.53, 4.88, 17.58], [7.99, 11.99, 18.14], [8.1, 3.2, 18.36], [4.49, 7.53, 18.4], [6.7, 1.47, 19.36], [5.9, 9.26, 19.41], [5.89, 5.93, 19.63], [4.33, 10.94, 20.19], [4.38, 4.2, 20.48], [8.43, 7.92, 22.28], [8.48, 1.18, 22.57], [6.92, 6.2, 23.13], [6.91, 2.86, 23.35], [6.11, 10.65, 23.39], [8.32, 4.59, 24.35], [4.71, 8.92, 24.4], [4.82, 0.13, 24.62], [6.28, 7.25, 25.18], [6.33, 1.86, 25.47], [6.63, 10.44, 27.32], [6.69, 4.92, 27.48], [8.15, 12.1, 28.26], [8.25, 3.31, 28.39], [4.61, 7.66, 28.31], [6.82, 1.59, 29.39], [6.02, 9.34, 29.37], [6.04, 6.06, 29.49], [4.46, 10.98, 30.26], [4.5, 4.42, 30.41], [0.77, 1.64, 56.68], [2.11, 10.8, 54.57], [7.16, 1.58, 55.11], [6.55, 10.98, 55.0], [8.51, 1.8, 52.73], [4.29, 1.78, 52.86], [6.47, 10.88, 50.73], [2.53, 1.63, 50.73], [2.11, 10.96, 50.73], [4.36, 1.79, 48.68], [0.06, 1.78, 48.63], [2.17, 10.88, 46.58], [6.83, 1.63, 46.58], [6.41, 10.96, 46.58], [0.05, 1.79, 44.53], [4.36, 1.78, 44.48], [6.47, 10.88, 42.43], [2.53, 1.63, 42.44], [2.11, 10.96, 42.43], [4.36, 1.79, 40.38], [0.06, 1.78, 40.33], [2.17, 10.88, 38.28], [6.83, 1.63, 38.29], [6.41, 10.96, 38.28], [8.55, 1.77, 36.11], [4.02, 1.84, 36.47], [6.76, 10.71, 34.4], [2.9, 1.59, 33.98], [2.3, 10.98, 34.02], [5.3, 1.6, 32.77], [0.71, 7.7, 56.68], [2.16, 4.74, 54.57], [7.11, 7.65, 55.11], [6.61, 4.92, 55.0], [8.45, 7.86, 52.73], [4.23, 7.84, 52.86], [6.53, 4.82, 50.73], [2.47, 7.69, 50.73], [2.16, 4.9, 50.73], [4.3, 7.85, 48.68], [0.0, 7.85, 48.63], [2.22, 4.82, 46.58], [6.78, 7.69, 46.58], [6.47, 4.9, 46.58], [-0.0, 7.85, 44.53], [4.31, 7.85, 44.48], [6.53, 4.82, 42.43], [2.47, 7.69, 42.44], [2.16, 4.9, 42.43], [4.3, 7.85, 40.38], [0.0, 7.85, 40.33], [2.22, 4.82, 38.28], [6.78, 7.69, 38.29], [6.47, 4.9, 38.28], [-0.01, 7.8, 36.17], [4.13, 7.87, 36.31], [6.67, 4.79, 34.39], [2.77, 7.68, 33.95], [2.34, 4.96, 33.95], [5.07, 7.77, 32.44]], "relaxed_positions_A": [[2.31, 10.37, 7.32], [2.38, 4.96, 7.47], [3.85, 12.05, 8.16], [3.94, 3.3, 8.31], [0.33, 7.64, 8.36], [2.53, 1.57, 9.3], [1.75, 9.35, 9.4], [1.75, 6.02, 9.52], [0.17, 11.0, 10.22], [0.22, 4.33, 10.4], [4.12, 7.92, 12.3], [4.18, 1.18, 12.58], [2.62, 6.2, 13.15], [2.61, 2.86, 13.37], [1.81, 10.65, 13.41], [4.01, 4.59, 14.37], [0.4, 8.92, 14.42], [0.52, 0.13, 14.64], [1.97, 7.25, 15.2], [2.02, 1.86, 15.48], [2.17, 10.26, 17.29], [2.23, 4.88, 17.58], [3.68, 11.99, 18.14], [3.8, 3.2, 18.36], [0.18, 7.53, 18.4], [2.39, 1.47, 19.36], [1.59, 9.26, 19.41], [1.58, 5.93, 19.63], [0.02, 10.94, 20.19], [0.07, 4.2, 20.48], [4.12, 7.92, 22.28], [4.18, 1.18, 22.57], [2.62, 6.2, 23.13], [2.61, 2.86, 23.35], [1.81, 10.65, 23.39], [4.01, 4.59, 24.35], [0.4, 8.92, 24.4], [0.52, 0.13, 24.62], [1.97, 7.25, 25.18], [2.02, 1.86, 25.47], [2.28, 10.37, 27.4], [2.33, 4.95, 27.58], [3.81, 12.09, 28.23], [3.92, 3.29, 28.36], [0.33, 7.64, 28.45], [2.55, 1.58, 29.45], [1.71, 9.35, 29.5], [1.73, 6.0, 29.65], [0.15, 11.04, 30.31], [0.19, 4.31, 30.49], [6.62, 10.37, 7.32], [6.69, 4.96, 7.47], [8.16, 12.05, 8.16], [8.25, 3.3, 8.31], [4.64, 7.64, 8.36], [6.84, 1.57, 9.3], [6.05, 9.35, 9.4], [6.05, 6.02, 9.52], [4.48, 11.0, 10.22], [4.52, 4.33, 10.4], [8.43, 7.92, 12.3], [8.48, 1.18, 12.58], [6.92, 6.2, 13.15], [6.91, 2.86, 13.37], [6.11, 10.65, 13.41], [8.32, 4.59, 14.37], [4.71, 8.92, 14.42], [4.82, 0.13, 14.64], [6.28, 7.25, 15.2], [6.33, 1.86, 15.48], [6.48, 10.26, 17.29], [6.53, 4.88, 17.58], [7.99, 11.99, 18.14], [8.1, 3.2, 18.36], [4.49, 7.53, 18.4], [6.7, 1.47, 19.36], [5.9, 9.26, 19.41], [5.89, 5.93, 19.63], [4.33, 10.94, 20.19], [4.38, 4.2, 20.48], [8.43, 7.92, 22.28], [8.48, 1.18, 22.57], [6.92, 6.2, 23.13], [6.91, 2.86, 23.35], [6.11, 10.65, 23.39], [8.32, 4.59, 24.35], [4.71, 8.92, 24.4], [4.82, 0.13, 24.62], [6.28, 7.25, 25.18], [6.33, 1.86, 25.47], [6.63, 10.41, 27.31], [6.68, 4.92, 27.5], [8.13, 12.09, 28.25], [8.24, 3.29, 28.38], [4.6, 7.65, 28.3], [6.83, 1.58, 29.41], [5.99, 9.34, 29.37], [6.01, 6.04, 29.5], [4.46, 10.99, 30.25], [4.49, 4.39, 30.41], [0.77, 1.63, 56.65], [2.11, 10.79, 54.54], [7.16, 1.58, 55.07], [6.55, 10.97, 54.96], [8.51, 1.8, 52.69], [4.29, 1.77, 52.82], [6.47, 10.88, 50.69], [2.53, 1.62, 50.7], [2.11, 10.95, 50.69], [4.36, 1.78, 48.64], [0.06, 1.78, 48.59], [2.17, 10.88, 46.54], [6.83, 1.62, 46.55], [6.41, 10.95, 46.54], [0.05, 1.78, 44.49], [4.36, 1.78, 44.44], [6.47, 10.88, 42.39], [2.53, 1.62, 42.4], [2.11, 10.95, 42.39], [4.36, 1.78, 40.34], [0.06, 1.78, 40.29], [2.17, 10.88, 38.24], [6.83, 1.62, 38.25], [6.41, 10.95, 38.24], [8.55, 1.77, 36.11], [4.03, 1.83, 36.46], [6.72, 10.71, 34.37], [2.9, 1.6, 33.99], [2.32, 10.97, 34.02], [5.27, 1.6, 32.77], [0.71, 7.69, 56.65], [2.17, 4.73, 54.54], [7.11, 7.64, 55.07], [6.61, 4.91, 54.96], [8.46, 7.86, 52.69], [4.24, 7.83, 52.82], [6.53, 4.82, 50.69], [2.47, 7.69, 50.7], [2.16, 4.89, 50.69], [4.3, 7.84, 48.64], [0.0, 7.84, 48.59], [2.22, 4.82, 46.54], [6.78, 7.69, 46.55], [6.47, 4.89, 46.54], [-0.0, 7.84, 44.49], [4.31, 7.84, 44.44], [6.53, 4.82, 42.39], [2.47, 7.69, 42.4], [2.16, 4.89, 42.39], [4.3, 7.84, 40.34], [0.0, 7.84, 40.29], [2.22, 4.82, 38.24], [6.78, 7.69, 38.25], [6.47, 4.89, 38.24], [-0.02, 7.79, 36.15], [4.13, 7.86, 36.3], [6.63, 4.79, 34.34], [2.76, 7.69, 33.96], [2.38, 4.94, 33.95], [5.02, 7.77, 32.42]], "largest_force_eV_per_A": 0.019}, "notes_on_the_results": {"warnings": ["CsGeI₃'s bare levels, and so the dipole, are those of its partly filled plane, and may be far from a real surface's. So may the line-up, where the crystals hardly bond."]}, "run_times": ["structure search with the learned potential PET-MAD and D3 (160 atoms): 384 s on 16 vCPUs (AMD EPYC).", "r²SCAN+rVV10 potentials and edges of a bulk crystal in our DFT code, 2 runs (5 to 20 atoms): 7 to 18 s each on 16 vCPUs (AMD EPYC).", "HSE06 band edges of a bulk crystal in our DFT code, 2 runs (5 to 20 atoms): 12 to 35 s each on 16 vCPUs (AMD EPYC).", "r²SCAN+rVV10 relaxation of a slab in our DFT code, 3 runs (60 to 160 atoms): 94 to 426 s each on 16 vCPUs (AMD EPYC, Intel Xeon).", "r²SCAN+rVV10 single point of a slab in our DFT code, 3 runs (60 to 160 atoms): 89 to 553 s each on 16 vCPUs (AMD EPYC, Intel Xeon)."]}